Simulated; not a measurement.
{"subject": "Diffusion of F along the Σ9 (114)[1-10] symmetric tilt boundary of Rh (fcc)", "series": ["Solutes and the host's own atoms diffusing along the Σ9 (114)[1-10] symmetric tilt boundary of Rh (fcc), in which the moving element changes", "Diffusion of F along grain boundaries of Rh (fcc), in which the boundary changes", "Diffusion of F along the Σ9 (114)[1-10] symmetric tilt boundary of metals, in which the host changes"], "method": "Plane-wave PAW r²SCAN, at a cutoff of 570 eV, with no spin–orbit coupling, zero-point energy, tunnelling or entropy. The periodic cell has 216 sites and one defect, 10.7 Å from its images. Its size is fixed, as are the atoms at its second boundary, 12.3 Å away. The perfect crystal's cell has 108 sites, and meshes that are about as dense. A learned potential proposed the defect's forms and the hops between them, some of several atoms at once, within about 4.5 Å of the boundary. An optimiser of ours then relaxed on r²SCAN's forces the forms that might be lowest, and the forms and saddles of the lowest routes, aiming at 0.03 eV/Å, on 4 k-points and with a Gaussian smearing of 0.25 eV. Those runs had no spin. Hops in which atoms pass from site to site in a ring round the cell were left out. Each relaxed hop was traced from end to end, in steps that move no atom by more than about 1 Å, so a short one may have no points but its ends and its top. No frequencies were calculated. Each energy is a single point on 20 k-points, with a search for lower electronic states, extrapolated from a smearing of 0.15 eV. There the program solves a few k-points and interpolates to the rest, and the search's trials take a coarser mesh. The other methods are such single points on r²SCAN's deciding structures, on 20 k-points, scaled to their own volume of Rh: PBEsol (510 eV, lengths × 0.9943) and RPBE (510 eV, lengths × 1.0142). Lengths, charges and moments are r²SCAN's. A route is a chain of hops that carries F on without end, at least partly along the named direction, and its migration barrier is its highest point over that defect's lowest form. A guest and its vacancy or extra atom travel together, within about half the cell's width, so routes on which they part are left out. Each activation energy counts from the lowest state in its own cell, so where the boundary binds the mover it can have a higher one than the crystal and still carry more. An activation energy adds the cost of forming that defect from the lowest state of F in the same cell, with the host's atoms taken from or given to the perfect crystal.", "known_errors": "In random cases without a gap, a second search, twice as hard and on another potential, changed the easiest direction's value by 0.03 eV on average (2% of the mean value), and by over 0.1 eV in 4 of 32, and the other direction's by 0.02 eV on average (1% of the mean value), and by over 0.1 eV in 3 of 32. In tests, mostly of metals' grain boundaries, a new search in a cell of about twice the area changed the easiest direction's value by 0.15 eV on average (8% of the mean value), and by over 0.1 eV in 7 of 12, and the other direction's by 0.13 eV on average (6% of the mean value), and by over 0.1 eV in 3 of 11. One ordered boundary or interface at 0 K isn't a real one, which is more disordered and has many routes.", "lab_check": "This sort missed its lab check, of activation energies in metals. Differences between guests in one metal were off by 0.41 eV, or 148% of their measured size. Differences between metals' self-diffusion were off by 0.50 eV, or 54% of their measured size. Most guests' measurements are of the triple product, which includes segregation, and were compared with the route's top over the guest in the perfect crystal. The median of three of our higher-energy boundaries stood for a polycrystal. Each was taken in its easiest direction, though a real polycrystal needs the harder ones too.", "clean_boundary": {"method": "r²SCAN", "crystal": "fcc", "sigma": 9, "disorientation_deg": 38.94, "energy_J_m2": 1.258, "excess_volume_A": 0.16, "work_of_separation_J_m2": 4.35, "roomiest_hole_radius_A": 2.01, "roomiest_hole_radius_in_the_bulk_A": 1.9, "repeat_in_coincidence_cells": 1, "found_by": "A search of 1,774 trials on interatomic potentials, ranked by the learned PET-MAD, varied the grains' slide, the boundary's number of atoms and its repeat, at the crystal's composition. r²SCAN relaxed the lowest candidates, and this is the lowest of those that ended soundly, or the simplest that ties with it. Another form lies within 3% of its energy."}, "in_the_perfect_crystal": [{"defect": "F on a site", "searched": {"PET-MAD": {"starts": 5, "forms": 1}, "r²SCAN": {"forms": 1}}, "forms": [{"form": "A", "F": {"neighbours_A": {"Rh": [2.3, 2.32, 2.32]}, "next_atom_beyond_those_A": 2.74, "Voronoi_volume_A3": 13.7, "from_the_nearest_Rh_site_A": 0.54, "Bader_charge_e": -0.68}, "over_the_lowest_form_eV": {"r²SCAN": 0.0}}], "lowest_form_over_the_lowest_state_of_F_here_eV": {"r²SCAN": 0.0, "PBEsol": 0.0, "RPBE": 0.0}}, {"defect": "F in place of Rh, with one Rh vacancy", "searched": {"PET-MAD": {"starts": 24, "forms": 8, "paths": 136}, "r²SCAN": {"forms": 1, "paths": 1}}, "forms": [{"form": "A", "F": {"neighbours_A": {"Rh": [2.29, 2.3, 2.31, 2.32]}, "next_atom_beyond_those_A": 3.01, "Voronoi_volume_A3": 16.3, "from_the_nearest_Rh_site_A": 1.34, "Bader_charge_e": -0.68}, "emptiest_Rh_site_before_it_was_emptied": {"neighbours_A": {"Rh": [2.69, 2.69, 2.69, 2.69, 2.69, 2.69, 2.69, 2.69, 2.69, 2.69, 2.69, 2.69]}, "next_atom_beyond_those_A": 3.8, "Voronoi_volume_A3": 13.7}, "nearest_atom_to_that_site_now_A": 1.34, "F_to_that_A": 1.34, "over_the_lowest_form_eV": {"r²SCAN": 0.0}}], "lowest_form_over_the_lowest_state_of_F_here_eV": {"r²SCAN": 0.72, "PBEsol": 0.96, "RPBE": 0.68}, "main_hops": [{"hop": 1, "between_forms": ["A", "A"], "atoms_that_move_A": [["Rh", 2.65], ["F", 1.34]], "F_at_the_top": {"neighbours_A": {"Rh": [2.11, 2.43, 2.5, 2.51, 2.57, 2.66, 2.73, 2.77, 2.79]}, "next_atom_beyond_those_A": 2.96, "Voronoi_volume_A3": 12.9, "Bader_charge_e": -0.69}, "top_over_its_two_ends_eV": {"r²SCAN": [1.91, 1.91]}, "top_over_the_lowest_form_eV": {"r²SCAN": 1.91}}], "lowest_route_in_any_direction": {"hops_in_a_repeat": 2, "repeat_A": 2.69, "highest_hop": 1, "migration_barrier_eV": {"r²SCAN": 1.91, "PBEsol": 2.0, "RPBE": 1.81}}}, {"defect": "F as an interstitial", "searched": {"PET-MAD": {"starts": 23, "forms": 2, "paths": 8}, "r²SCAN": {"forms": 2, "paths": 1}}, "forms": [{"form": "A", "F": {"neighbours_A": {"Rh": [1.99, 1.99, 1.99, 1.99]}, "next_atom_beyond_those_A": 3.15, "Voronoi_volume_A3": 11.0, "Bader_charge_e": -0.65}, "over_the_lowest_form_eV": {"r²SCAN": 0.0}}, {"form": "B", "F": {"neighbours_A": {"Rh": [2.13, 2.14, 2.14, 2.16, 2.16, 2.17]}, "next_atom_beyond_those_A": 3.24, "Voronoi_volume_A3": 9.9, "Bader_charge_e": -0.7}, "over_the_lowest_form_eV": {"r²SCAN": 1.04}}], "lowest_form_over_the_lowest_state_of_F_here_eV": {"r²SCAN": 1.42, "PBEsol": 1.62, "RPBE": 1.52}, "main_hops": [{"hop": 1, "between_forms": ["A", "B"], "atoms_that_move_A": [["F", 1.67]], "F_at_the_top": {"neighbours_A": {"Rh": [2.13, 2.14, 2.14, 2.16, 2.16, 2.17]}, "next_atom_beyond_those_A": 3.24, "Voronoi_volume_A3": 9.9, "Bader_charge_e": -0.7}, "top": "Its higher end, as no barrier was found between the two.", "top_over_its_two_ends_eV": {"r²SCAN": [1.04, 0.0]}, "top_over_the_lowest_form_eV": {"r²SCAN": 1.04}}], "lowest_route_in_any_direction": {"hops_in_a_repeat": 2, "repeat_A": 2.69, "highest_hop": 1, "migration_barrier_eV": {"r²SCAN": 1.04, "PBEsol": 0.84, "RPBE": 0.8}}}], "at_the_boundary": [{"defect": "F on a site", "searched": {"PET-MAD": {"starts": 26, "forms": 11}, "r²SCAN": {"forms": 2}}, "forms": [{"form": "A", "F": {"height_A": 1.12, "neighbours_A": {"Rh": [2.15, 2.19]}, "next_atom_beyond_those_A": 2.61, "Voronoi_volume_A3": 13.9, "from_the_nearest_Rh_site_A": 0.51, "Bader_charge_e": -0.68}, "over_the_lowest_form_eV": {"r²SCAN": 0.0}}], "lowest_form_over_the_lowest_state_of_F_here_eV": {"r²SCAN": 0.0, "PBEsol": 0.0, "RPBE": 0.0}}, {"defect": "F in place of Rh, with one Rh vacancy", "searched": {"PET-MAD": {"starts": 242, "forms": 196, "paths": 764}, "r²SCAN": {"forms": 12, "paths": 9, "further_tops_looked_at": 5}}, "forms": [{"form": "A", "F": {"height_A": 1.36, "neighbours_A": {"Rh": [2.14, 2.25, 2.26]}, "next_atom_beyond_those_A": 2.97, "Voronoi_volume_A3": 16.4, "from_the_nearest_Rh_site_A": 1.15, "Bader_charge_e": -0.68}, "emptiest_Rh_site_before_it_was_emptied": {"height_A": 2.24, "neighbours_A": {"Rh": [2.57, 2.6, 2.62, 2.64, 2.64, 2.67, 2.67, 2.67, 2.67, 2.69, 2.69]}, "next_atom_beyond_those_A": 3.67, "Voronoi_volume_A3": 13.7}, "nearest_atom_to_that_site_now_A": 1.44, "F_to_that_A": 1.44, "over_the_lowest_form_eV": {"r²SCAN": 0.0}}, {"form": "B", "F": {"height_A": 1.36, "neighbours_A": {"Rh": [2.14, 2.16, 2.18]}, "next_atom_beyond_those_A": 3.15, "Voronoi_volume_A3": 17.2, "from_the_nearest_Rh_site_A": 1.46, "Bader_charge_e": -0.68}, "emptiest_Rh_site_before_it_was_emptied": {"height_A": 1.08, "neighbours_A": {"Rh": [2.57, 2.58, 2.58, 2.67, 2.67, 2.69, 2.69, 2.83, 2.83, 2.83, 2.83, 2.9]}, "next_atom_beyond_those_A": 3.63, "Voronoi_volume_A3": 14.1}, "nearest_atom_to_that_site_now_A": 1.46, "F_to_that_A": 1.46, "over_the_lowest_form_eV": {"r²SCAN": 0.28}}, {"form": "C", "F": {"height_A": 0.01, "neighbours_A": {"Rh": [2.17, 2.22, 2.27]}, "next_atom_beyond_those_A": 2.91, "Voronoi_volume_A3": 16.7, "from_the_nearest_Rh_site_A": 1.3, "Bader_charge_e": -0.68}, "emptiest_Rh_site_before_it_was_emptied": {"height_A": 1.08, "neighbours_A": {"Rh": [2.57, 2.58, 2.58, 2.67, 2.67, 2.69, 2.69, 2.83, 2.83, 2.83, 2.83, 2.9]}, "next_atom_beyond_those_A": 3.63, "Voronoi_volume_A3": 14.1}, "nearest_atom_to_that_site_now_A": 1.34, "F_to_that_A": 1.34, "over_the_lowest_form_eV": {"r²SCAN": 0.45}}, {"form": "D", "F": {"height_A": 1.1, "neighbours_A": {"Rh": [2.15, 2.15, 2.35]}, "next_atom_beyond_those_A": 2.66, "Voronoi_volume_A3": 15.9, "from_the_nearest_Rh_site_A": 1.1, "Bader_charge_e": -0.68}, "emptiest_Rh_site_before_it_was_emptied": {"height_A": 1.73, "neighbours_A": {"Rh": [2.59, 2.59, 2.63, 2.63, 2.66, 2.66, 2.69, 2.69, 2.71, 2.71, 2.79, 2.9]}, "next_atom_beyond_those_A": 3.73, "Voronoi_volume_A3": 13.7}, "nearest_atom_to_that_site_now_A": 1.66, "F_to_that_A": 1.66, "over_the_lowest_form_eV": {"r²SCAN": 0.5}}, {"form": "E", "F": {"height_A": 1.74, "neighbours_A": {"Rh": [2.25, 2.26, 2.28, 2.51, 2.55]}, "next_atom_beyond_those_A": 2.87, "Voronoi_volume_A3": 13.8, "from_the_nearest_Rh_site_A": 0.81, "Bader_charge_e": -0.7}, "emptiest_Rh_site_before_it_was_emptied": {"height_A": 0.66, "neighbours_A": {"Rh": [2.57, 2.58, 2.58, 2.6, 2.63, 2.63, 2.69, 2.69, 2.71, 2.71, 3.01]}, "next_atom_beyond_those_A": 3.61, "Voronoi_volume_A3": 13.9}, "nearest_atom_to_that_site_now_A": 2.46, "F_to_that_A": 5.06, "over_the_lowest_form_eV": {"r²SCAN": 1.17}}], "lowest_form_over_the_lowest_state_of_F_here_eV": {"r²SCAN": 0.27, "PBEsol": 0.45, "RPBE": 0.25}, "main_hops": [{"hop": 1, "between_forms": ["C", "C"], "atoms_that_move_A": [["Rh", 2.7], ["F", 1.2]], "F_at_the_top": {"height_A": 0.87, "neighbours_A": {"Rh": [2.06]}, "next_atom_beyond_those_A": 2.67, "Voronoi_volume_A3": 15.5, "Bader_charge_e": -0.7}, "top_over_its_two_ends_eV": {"r²SCAN": [1.16, 1.16]}, "top_over_the_lowest_form_eV": {"r²SCAN": 1.61}}, {"hop": 2, "between_forms": ["B", "C"], "atoms_that_move_A": [["Rh", 2.37], ["F", 1.56]], "F_at_the_top": {"height_A": 1.12, "neighbours_A": {"Rh": [2.14, 2.23, 2.44, 2.52, 2.67, 2.7]}, "next_atom_beyond_those_A": 2.79, "Voronoi_volume_A3": 13.1, "Bader_charge_e": -0.7}, "top_over_its_two_ends_eV": {"r²SCAN": [1.36, 1.19]}, "top_over_the_lowest_form_eV": {"r²SCAN": 1.64}}, {"hop": 3, "between_forms": ["one that isn't listed", "E"], "atoms_that_move_A": [["Rh", 2.54], ["F", 1.52]], "F_at_the_top": {"height_A": 1.97, "neighbours_A": {"Rh": [2.14, 2.18, 2.24]}, "next_atom_beyond_those_A": 2.73, "Voronoi_volume_A3": 14.4, "Bader_charge_e": -0.68}, "top_over_the_lowest_form_eV": {"r²SCAN": 1.9}}, {"hop": 4, "between_forms": ["one that isn't listed", "D"], "atoms_that_move_A": [["Rh", 2.73], ["F", 0.98]], "F_at_the_top": {"height_A": 1.07, "neighbours_A": {"Rh": [2.16, 2.17, 2.33, 2.55]}, "next_atom_beyond_those_A": 2.78, "Voronoi_volume_A3": 13.6, "Bader_charge_e": -0.69}, "top_over_the_lowest_form_eV": {"r²SCAN": 1.92}}, {"hop": 5, "between_forms": ["E", "D"], "atoms_that_move_A": [["Rh", 2.72], ["F", 2.38]], "F_at_the_top": {"height_A": 1.06, "neighbours_A": {"Rh": [2.24, 2.29, 2.44, 2.44]}, "next_atom_beyond_those_A": 2.82, "Voronoi_volume_A3": 14.3, "Bader_charge_e": -0.7}, "top_over_its_two_ends_eV": {"r²SCAN": [0.75, 1.43]}, "top_over_the_lowest_form_eV": {"r²SCAN": 1.93}}], "lowest_route_along_[1-10]": {"hops_in_a_repeat": 3, "repeat_A": {"[1-10]": 2.69, "[22-1]": 0.0}, "highest_hop": 2, "migration_barrier_eV": {"r²SCAN": 1.64, "PBEsol": 1.69, "RPBE": 1.54}}, "lowest_route_along_[22-1]": {"hops_in_a_repeat": 14, "repeat_A": {"[1-10]": 2.69, "[22-1]": 11.4}, "highest_hop": 5, "migration_barrier_eV": {"r²SCAN": 1.93, "PBEsol": 2.06, "RPBE": 1.81}}}, {"defect": "F as an interstitial", "searched": {"PET-MAD": {"starts": 84, "forms": 21, "paths": 134}, "r²SCAN": {"forms": 6, "paths": 6, "further_tops_looked_at": 9}}, "forms": [{"form": "A", "F": {"height_A": 1.28, "neighbours_A": {"Rh": [2.05, 2.05, 2.24, 2.27, 2.53, 2.54]}, "next_atom_beyond_those_A": 3.27, "Voronoi_volume_A3": 11.8, "Bader_charge_e": -0.68}, "over_the_lowest_form_eV": {"r²SCAN": 0.0}}, {"form": "B", "F": {"height_A": 0.78, "neighbours_A": {"Rh": [1.99, 2.09, 2.15, 2.15]}, "next_atom_beyond_those_A": 2.58, "Voronoi_volume_A3": 11.7, "Bader_charge_e": -0.68}, "over_the_lowest_form_eV": {"r²SCAN": 0.58}}, {"form": "C", "F": {"height_A": 0.77, "neighbours_A": {"Rh": [2.02, 2.23, 2.23, 2.28, 2.28]}, "next_atom_beyond_those_A": 2.88, "Voronoi_volume_A3": 11.4, "Bader_charge_e": -0.69}, "host_atoms_well_off_their_sites": 1, "over_the_lowest_form_eV": {"r²SCAN": 0.72}}, {"form": "D", "F": {"height_A": 1.46, "neighbours_A": {"Rh": [2.02, 2.06, 2.12]}, "next_atom_beyond_those_A": 2.71, "Voronoi_volume_A3": 12.8, "Bader_charge_e": -0.68}, "host_atoms_well_off_their_sites": 1, "over_the_lowest_form_eV": {"r²SCAN": 1.04}}, {"form": "E", "F": {"height_A": 0.67, "neighbours_A": {"Rh": [1.97, 2.02, 2.02, 2.08]}, "next_atom_beyond_those_A": 2.9, "Voronoi_volume_A3": 11.2, "Bader_charge_e": -0.66}, "over_the_lowest_form_eV": {"r²SCAN": 1.56}}, {"form": "F", "F": {"height_A": 1.82, "neighbours_A": {"Rh": [2.12, 2.12, 2.18, 2.18, 2.29, 2.29, 2.47]}, "next_atom_beyond_those_A": 2.77, "Voronoi_volume_A3": 9.6, "Bader_charge_e": -0.7}, "over_the_lowest_form_eV": {"r²SCAN": 1.72}}], "lowest_form_over_the_lowest_state_of_F_here_eV": {"r²SCAN": 0.36, "PBEsol": 0.47, "RPBE": 0.46}, "main_hops": [{"hop": 1, "between_forms": ["A", "B"], "atoms_that_move_A": [["F", 1.59]], "F_at_the_top": {"height_A": 0.79, "neighbours_A": {"Rh": [2.0, 2.07, 2.09]}, "next_atom_beyond_those_A": 2.36, "Voronoi_volume_A3": 11.7, "Bader_charge_e": -0.69}, "top_over_its_two_ends_eV": {"r²SCAN": [0.63, 0.05]}, "top_over_the_lowest_form_eV": {"r²SCAN": 0.63}}, {"hop": 2, "between_forms": ["D", "F"], "atoms_that_move_A": [["F", 1.29], ["Rh", 1.18]], "F_at_the_top": {"height_A": 1.82, "neighbours_A": {"Rh": [2.12, 2.12, 2.18, 2.18, 2.29, 2.29, 2.47]}, "next_atom_beyond_those_A": 2.77, "Voronoi_volume_A3": 9.6, "Bader_charge_e": -0.7}, "top": "Its higher end, as no barrier was found between the two.", "top_over_its_two_ends_eV": {"r²SCAN": [0.68, 0.0]}, "top_over_the_lowest_form_eV": {"r²SCAN": 1.72}}, {"hop": 3, "between_forms": ["D", "E"], "atoms_that_move_A": [["F", 1.95], ["Rh", 1.18]], "F_at_the_top": {"height_A": 0.69, "neighbours_A": {"Rh": [2.03, 2.07, 2.08, 2.11]}, "next_atom_beyond_those_A": 2.73, "Voronoi_volume_A3": 11.8, "Bader_charge_e": -0.68}, "top_over_its_two_ends_eV": {"r²SCAN": [0.71, 0.19]}, "top_over_the_lowest_form_eV": {"r²SCAN": 1.75}}, {"hop": 4, "between_forms": ["E", "C"], "atoms_that_move_A": [["F", 2.6]], "F_at_the_top": {"height_A": 0.39, "neighbours_A": {"Rh": [1.95, 2.01, 2.09]}, "next_atom_beyond_those_A": 2.34, "Voronoi_volume_A3": 11.2, "Bader_charge_e": -0.68, "moment_muB": 0.02}, "top_over_its_two_ends_eV": {"r²SCAN": [0.21, 1.05]}, "top_over_the_lowest_form_eV": {"r²SCAN": 1.76}}, {"hop": 5, "between_forms": ["F", "C"], "atoms_that_move_A": [["F", 2.58], ["Rh", 0.8]], "F_at_the_top": {"height_A": 1.44, "neighbours_A": {"Rh": [2.01, 2.01, 2.08, 2.23, 2.23]}, "next_atom_beyond_those_A": 2.82, "Voronoi_volume_A3": 10.6, "Bader_charge_e": -0.68, "moment_muB": 0.05}, "top_over_its_two_ends_eV": {"r²SCAN": [0.2, 1.21]}, "top_over_the_lowest_form_eV": {"r²SCAN": 1.93}}], "lowest_route_along_[1-10]": {"hops_in_a_repeat": 2, "repeat_A": {"[1-10]": 2.69, "[22-1]": 0.0}, "highest_hop": 1, "migration_barrier_eV": {"r²SCAN": 0.63, "PBEsol": 0.65, "RPBE": 0.56}}, "lowest_route_along_[22-1]": {"hops_in_a_repeat": 8, "repeat_A": {"[1-10]": 8.06, "[22-1]": 11.4}, "highest_hop": 5, "migration_barrier_eV": {"r²SCAN": 1.93, "PBEsol": 1.98, "RPBE": 1.81}}}], "result": {"in the perfect crystal": {"carried_in_r²SCAN_by": "F as an interstitial", "activation_energy_eV": {"r²SCAN": 2.46, "PBEsol": 2.47, "RPBE": 2.32}}, "along [1-10]": {"carried_in_r²SCAN_by": "F as an interstitial", "activation_energy_eV": {"r²SCAN": 0.99, "PBEsol": 1.12, "RPBE": 1.02}}, "along [22-1]": {"carried_in_r²SCAN_by": "F in place of Rh, with one Rh vacancy", "activation_energy_eV": {"r²SCAN": 2.19, "PBEsol": 2.45, "RPBE": 2.07}}, "segregation_energy_eV_negative_if_bound": {"r²SCAN": -0.87, "PBEsol": -0.88, "RPBE": -0.77}, "easiest_top_over_the_lowest_state_in_the_perfect_crystal_eV": {"r²SCAN": 0.13, "PBEsol": 0.25, "RPBE": 0.25}, "easiest_direction_less_the_perfect_crystal_eV": {"r²SCAN": -1.47, "PBEsol": -1.34, "RPBE": -1.31}, "agreement": "The methods agree on the sign. In r²SCAN, PBEsol and RPBE the activation energy is lower along the boundary. They span 0.16 eV, or 11% of the largest.", "with_the_segregation_energy_counted": {"about": "That difference plus the segregation energy is the change in the activation energy of the flux of F, while it's dilute and in equilibrium with the perfect crystal. A strongly bound one soon fills its sites, and then gains less.", "easiest_direction_less_the_perfect_crystal_eV": {"r²SCAN": -2.33, "PBEsol": -2.22, "RPBE": -2.07}, "agreement": "The methods agree on the sign. In r²SCAN, PBEsol and RPBE that flux has a lower activation energy along the boundary. They span 0.26 eV, or 11% of the largest."}, "log10_rates": {"about": "The common logarithm of (kT/h) exp(−E/kT), per second, with that activation energy as E. The prefactor is assumed, and entropies and correlation are left out, so it may be off by a few powers of ten.", "at_100_C": {"easiest direction": {"r²SCAN": -0.5, "PBEsol": -2.2, "RPBE": -0.9, "spread": 1.7}, "perfect crystal": {"r²SCAN": -20.3, "PBEsol": -20.5, "RPBE": -18.4, "spread": 2.1}}, "at_400_C": {"easiest direction": {"r²SCAN": 5.7, "PBEsol": 4.8, "RPBE": 5.5, "spread": 0.9}, "perfect crystal": {"r²SCAN": -5.3, "PBEsol": -5.3, "RPBE": -4.2, "spread": 1.1}}}}, "structures": {"of": "F as an interstitial, at the boundary, relaxed in r²SCAN", "cell_A": [[10.7498, 0.0, 0.0], [5.3749, 11.4019, 0.0], [0.0, 0.0, 24.5042]], "boundary_at_z_A": 12.25, "symbols": "Rh Rh Rh Rh Rh Rh Rh Rh Rh Rh Rh Rh Rh Rh Rh Rh Rh Rh Rh Rh Rh Rh Rh Rh Rh Rh Rh Rh Rh Rh Rh Rh Rh Rh Rh Rh Rh Rh Rh Rh Rh Rh Rh Rh Rh Rh Rh Rh Rh Rh Rh Rh Rh Rh Rh Rh Rh Rh Rh Rh Rh Rh Rh Rh Rh Rh Rh Rh Rh Rh Rh Rh Rh Rh Rh Rh Rh Rh Rh Rh Rh Rh Rh Rh Rh Rh Rh Rh Rh Rh Rh Rh Rh Rh Rh Rh Rh Rh Rh Rh Rh Rh Rh Rh Rh Rh Rh Rh Rh Rh Rh Rh Rh Rh Rh Rh Rh Rh Rh Rh Rh Rh Rh Rh Rh Rh Rh Rh Rh Rh Rh Rh Rh Rh Rh Rh Rh Rh Rh Rh Rh Rh Rh Rh Rh Rh Rh Rh Rh Rh Rh Rh Rh Rh Rh Rh Rh Rh Rh Rh Rh Rh Rh Rh Rh Rh Rh Rh Rh Rh Rh Rh Rh Rh Rh Rh Rh Rh Rh Rh Rh Rh Rh Rh Rh Rh Rh Rh Rh Rh Rh Rh Rh Rh Rh Rh Rh Rh Rh Rh Rh Rh Rh Rh Rh Rh Rh Rh Rh Rh Rh Rh Rh Rh Rh Rh F", "lowest_form_A": [[0.67, 2.84, 0.06], [0.67, 10.68, 0.66], [0.67, 6.33, 1.08], [2.02, 1.38, 1.73], [0.67, 7.08, 22.78], [2.02, 0.63, 23.42], [2.02, 4.98, 23.85], [2.02, 8.54, 24.44], [3.36, 2.84, 0.06], [3.36, 10.68, 0.66], [3.36, 6.33, 1.08], [4.7, 1.38, 1.73], [3.36, 7.08, 22.78], [4.7, 0.63, 23.42], [4.7, 4.98, 23.85], [4.7, 8.54, 24.44], [6.05, 2.84, 0.06], [6.05, 10.68, 0.66], [6.05, 6.33, 1.08], [7.39, 1.38, 1.73], [6.05, 7.08, 22.78], [7.39, 0.63, 23.42], [7.39, 4.98, 23.85], [7.39, 8.54, 24.44], [8.73, 2.84, 0.06], [8.73, 10.68, 0.66], [8.73, 6.33, 1.08], [10.08, 1.38, 1.73], [8.73, 7.08, 22.78], [10.08, 0.63, 23.42], [10.08, 4.98, 23.85], [10.08, 8.54, 24.44], [2.01, 4.13, 2.22], [0.67, 8.63, 2.24], [0.67, 11.07, 3.19], [2.02, 6.63, 3.37], [0.67, 2.27, 3.83], [2.02, 9.18, 4.43], [0.67, 4.73, 4.63], [2.01, 0.37, 5.3], [0.67, 7.26, 5.61], [2.01, 2.86, 6.08], [0.67, 9.88, 6.63], [2.01, 5.34, 6.89], [0.67, 0.96, 7.58], [2.02, 7.94, 7.82], [0.67, 3.44, 8.36], [2.01, 10.49, 8.9], [0.67, 6.02, 9.03], [0.67, 8.43, 10.02], [1.96, 1.57, 10.05], [2.02, 4.29, 10.5], [0.68, 10.51, 11.41], [0.67, 6.35, 11.57], [0.67, 2.87, 12.2], [2.02, 8.45, 12.39], [2.01, 0.73, 12.92], [2.02, 5.1, 13.36], [0.67, 9.99, 14.03], [0.67, 7.26, 14.55], [2.02, 2.79, 14.51], [2.01, 0.34, 15.46], [0.67, 4.78, 15.66], [2.02, 9.14, 16.14], [0.67, 2.23, 16.71], [2.02, 6.68, 16.93], [0.67, 11.03, 17.61], [2.01, 4.18, 17.9], [0.67, 8.56, 18.4], [2.01, 1.52, 18.9], [0.67, 6.08, 19.2], [2.02, 10.43, 19.88], [0.67, 3.46, 20.08], [2.02, 7.97, 20.67], [0.67, 0.92, 21.14], [2.02, 5.36, 21.32], [2.02, 2.92, 22.27], [0.67, 9.82, 22.29], [4.7, 4.13, 2.21], [3.36, 8.63, 2.24], [3.36, 11.06, 3.18], [4.7, 6.63, 3.37], [3.36, 2.27, 3.82], [4.7, 9.17, 4.44], [3.36, 4.73, 4.63], [4.7, 0.38, 5.3], [3.36, 7.24, 5.62], [4.71, 2.86, 6.08], [3.36, 9.88, 6.62], [4.7, 5.34, 6.9], [3.33, 0.97, 7.53], [4.7, 7.94, 7.82], [3.32, 3.48, 8.32], [4.7, 10.48, 8.89], [3.35, 6.04, 9.04], [3.36, 8.49, 10.04], [4.48, 1.67, 9.7], [4.7, 4.27, 10.47], [3.34, 10.82, 11.18], [3.37, 6.38, 11.57], [3.38, 2.87, 12.21], [4.7, 8.52, 12.34], [4.69, 0.71, 13.03], [4.69, 5.14, 13.41], [3.36, 10.02, 13.99], [3.36, 7.29, 14.51], [4.68, 2.79, 14.55], [4.7, 0.34, 15.5], [3.35, 4.79, 15.66], [4.7, 9.14, 16.11], [3.35, 2.24, 16.73], [4.7, 6.68, 16.93], [3.37, 11.02, 17.61], [4.7, 4.18, 17.9], [3.36, 8.55, 18.4], [4.7, 1.52, 18.9], [3.36, 6.08, 19.2], [4.71, 10.43, 19.87], [3.36, 3.46, 20.08], [4.7, 7.97, 20.67], [3.36, 0.92, 21.14], [4.7, 5.36, 21.32], [4.7, 2.92, 22.27], [3.36, 9.82, 22.29], [7.39, 4.13, 2.21], [6.05, 8.62, 2.24], [6.05, 11.05, 3.17], [7.39, 6.63, 3.37], [6.05, 2.27, 3.82], [7.39, 9.17, 4.44], [6.05, 4.74, 4.63], [7.4, 0.38, 5.3], [6.05, 7.24, 5.63], [7.39, 2.86, 6.08], [6.05, 9.87, 6.63], [7.4, 5.34, 6.9], [6.05, 0.96, 7.56], [7.39, 7.94, 7.82], [6.05, 3.46, 8.34], [7.39, 10.48, 8.89], [6.05, 6.03, 9.05], [6.05, 8.47, 10.03], [7.61, 1.67, 9.7], [7.39, 4.27, 10.47], [6.05, 10.76, 11.2], [6.05, 6.38, 11.59], [6.05, 3.1, 12.37], [7.39, 8.52, 12.34], [7.4, 0.71, 13.03], [7.4, 5.14, 13.41], [6.05, 10.03, 13.98], [6.05, 7.29, 14.53], [7.41, 2.79, 14.55], [7.39, 0.33, 15.5], [6.05, 4.79, 15.67], [7.39, 9.14, 16.11], [6.05, 2.24, 16.73], [7.39, 6.68, 16.93], [6.05, 11.02, 17.59], [7.39, 4.18, 17.9], [6.05, 8.55, 18.4], [7.39, 1.52, 18.9], [6.05, 6.08, 19.2], [7.39, 10.43, 19.87], [6.05, 3.46, 20.08], [7.39, 7.97, 20.67], [6.05, 0.92, 21.14], [7.39, 5.36, 21.32], [7.39, 2.92, 22.27], [6.05, 9.82, 22.3], [10.08, 4.13, 2.22], [8.73, 8.63, 2.24], [8.73, 11.06, 3.18], [10.08, 6.63, 3.37], [8.74, 2.27, 3.82], [10.08, 9.18, 4.43], [8.73, 4.73, 4.63], [10.09, 0.37, 5.3], [8.74, 7.24, 5.62], [10.08, 2.86, 6.08], [8.73, 9.88, 6.62], [10.09, 5.34, 6.89], [8.77, 0.97, 7.53], [10.08, 7.94, 7.82], [8.77, 3.48, 8.32], [10.09, 10.49, 8.9], [8.74, 6.04, 9.04], [8.74, 8.49, 10.04], [10.13, 1.58, 10.02], [10.07, 4.29, 10.5], [8.76, 10.81, 11.18], [8.72, 6.37, 11.57], [8.71, 2.86, 12.21], [10.07, 8.45, 12.38], [10.08, 0.73, 12.92], [10.08, 5.1, 13.36], [8.73, 10.02, 13.99], [8.74, 7.29, 14.51], [10.08, 2.79, 14.51], [10.08, 0.34, 15.46], [8.74, 4.79, 15.66], [10.07, 9.14, 16.14], [8.75, 2.24, 16.73], [10.08, 6.68, 16.93], [8.72, 11.02, 17.61], [10.08, 4.18, 17.9], [8.73, 8.56, 18.4], [10.08, 1.52, 18.9], [8.74, 6.08, 19.2], [10.08, 10.43, 19.88], [8.74, 3.46, 20.08], [10.08, 7.97, 20.67], [8.74, 0.92, 21.14], [10.08, 5.36, 21.32], [10.08, 2.92, 22.27], [8.73, 9.82, 22.29], [0.67, 12.7, 10.98]], "top_of_the_easiest_route_A": [[0.67, 2.84, 0.06], [0.67, 10.68, 0.66], [0.67, 6.33, 1.08], [2.02, 1.38, 1.73], [0.67, 7.08, 22.78], [2.02, 0.63, 23.42], [2.02, 4.98, 23.85], [2.02, 8.54, 24.44], [3.36, 2.84, 0.06], [3.36, 10.68, 0.66], [3.36, 6.33, 1.08], [4.7, 1.38, 1.73], [3.36, 7.08, 22.78], [4.7, 0.63, 23.42], [4.7, 4.98, 23.85], [4.7, 8.54, 24.44], [6.05, 2.84, 0.06], [6.05, 10.68, 0.66], [6.05, 6.33, 1.08], [7.39, 1.38, 1.73], [6.05, 7.08, 22.78], [7.39, 0.63, 23.42], [7.39, 4.98, 23.85], [7.39, 8.54, 24.44], [8.73, 2.84, 0.06], [8.73, 10.68, 0.66], [8.73, 6.33, 1.08], [10.08, 1.38, 1.73], [8.73, 7.08, 22.78], [10.08, 0.63, 23.42], [10.08, 4.98, 23.85], [10.08, 8.54, 24.44], [2.02, 4.12, 2.21], [0.67, 8.62, 2.23], [0.68, 11.05, 3.18], [2.02, 6.62, 3.37], [0.67, 2.25, 3.82], [2.02, 9.15, 4.43], [0.67, 4.72, 4.63], [2.0, 0.36, 5.28], [0.67, 7.22, 5.62], [2.0, 2.83, 6.08], [0.67, 9.85, 6.6], [2.01, 5.31, 6.9], [0.67, 0.95, 7.58], [2.02, 7.92, 7.81], [0.67, 3.4, 8.37], [2.01, 10.45, 8.88], [0.67, 6.02, 9.03], [0.68, 8.44, 10.02], [2.04, 1.56, 10.05], [2.01, 4.28, 10.45], [0.68, 10.68, 11.24], [0.67, 6.37, 11.57], [0.67, 2.94, 12.23], [2.02, 8.52, 12.35], [2.04, 0.81, 12.88], [2.01, 5.2, 13.43], [0.69, 10.01, 14.01], [0.68, 7.32, 14.55], [2.0, 2.83, 14.56], [2.02, 0.38, 15.45], [0.67, 4.82, 15.69], [2.02, 9.19, 16.12], [0.66, 2.26, 16.73], [2.02, 6.72, 16.94], [0.68, 11.06, 17.61], [2.01, 4.2, 17.92], [0.68, 8.59, 18.41], [2.01, 1.54, 18.9], [0.67, 6.11, 19.2], [2.02, 10.45, 19.87], [0.67, 3.47, 20.09], [2.02, 7.99, 20.68], [0.67, 0.93, 21.14], [2.02, 5.37, 21.32], [2.02, 2.93, 22.28], [0.67, 9.83, 22.29], [4.7, 4.12, 2.21], [3.36, 8.62, 2.23], [3.37, 11.05, 3.18], [4.7, 6.62, 3.37], [3.36, 2.26, 3.82], [4.7, 9.15, 4.44], [3.36, 4.72, 4.63], [4.7, 0.36, 5.28], [3.36, 7.22, 5.62], [4.7, 2.84, 6.08], [3.36, 9.86, 6.62], [4.7, 5.32, 6.9], [3.33, 0.94, 7.5], [4.7, 7.93, 7.81], [3.34, 3.43, 8.33], [4.71, 10.46, 8.89], [3.35, 6.03, 9.03], [3.36, 8.47, 10.03], [4.66, 1.48, 9.55], [4.68, 4.32, 10.45], [3.35, 10.8, 11.18], [3.35, 6.38, 11.57], [3.29, 3.14, 12.35], [4.71, 8.52, 12.34], [4.68, 0.64, 13.07], [4.68, 5.27, 13.5], [3.36, 10.08, 13.96], [3.35, 7.37, 14.55], [4.71, 2.82, 14.54], [4.7, 0.37, 15.52], [3.36, 4.81, 15.7], [4.7, 9.19, 16.1], [3.35, 2.26, 16.74], [4.7, 6.72, 16.94], [3.36, 11.06, 17.59], [4.7, 4.2, 17.93], [3.36, 8.59, 18.4], [4.7, 1.55, 18.9], [3.36, 6.11, 19.2], [4.7, 10.44, 19.87], [3.36, 3.48, 20.09], [4.7, 7.99, 20.68], [3.36, 0.93, 21.15], [4.7, 5.37, 21.32], [4.7, 2.93, 22.28], [3.36, 9.83, 22.29], [7.39, 4.12, 2.21], [6.04, 8.61, 2.23], [6.04, 11.04, 3.17], [7.39, 6.62, 3.37], [6.05, 2.26, 3.82], [7.39, 9.15, 4.43], [6.05, 4.72, 4.63], [7.4, 0.36, 5.29], [6.05, 7.22, 5.62], [7.4, 2.84, 6.08], [6.05, 9.86, 6.62], [7.39, 5.31, 6.9], [6.07, 0.93, 7.49], [7.39, 7.93, 7.81], [6.05, 3.42, 8.34], [7.39, 10.46, 8.89], [6.05, 6.03, 9.03], [6.05, 8.46, 10.04], [7.42, 1.53, 9.88], [7.4, 4.25, 10.41], [6.06, 10.77, 11.19], [6.05, 6.36, 11.58], [6.15, 3.39, 12.42], [7.39, 8.51, 12.35], [7.37, 0.81, 12.9], [7.42, 5.28, 13.5], [6.05, 10.08, 13.96], [6.06, 7.37, 14.57], [7.42, 2.84, 14.56], [7.39, 0.38, 15.45], [6.05, 4.81, 15.71], [7.39, 9.19, 16.12], [6.06, 2.26, 16.74], [7.39, 6.72, 16.95], [6.04, 11.05, 17.59], [7.4, 4.2, 17.92], [6.05, 8.58, 18.4], [7.4, 1.54, 18.91], [6.05, 6.11, 19.2], [7.39, 10.44, 19.87], [6.05, 3.48, 20.08], [7.39, 7.99, 20.68], [6.05, 0.93, 21.15], [7.39, 5.37, 21.32], [7.39, 2.93, 22.28], [6.04, 9.83, 22.29], [10.08, 4.12, 2.22], [8.73, 8.62, 2.23], [8.72, 11.05, 3.18], [10.08, 6.62, 3.37], [8.74, 2.26, 3.82], [10.08, 9.16, 4.42], [8.73, 4.72, 4.63], [10.08, 0.36, 5.31], [8.74, 7.22, 5.62], [10.08, 2.83, 6.09], [8.73, 9.85, 6.6], [10.08, 5.3, 6.9], [8.74, 0.94, 7.57], [10.08, 7.92, 7.8], [8.75, 3.41, 8.35], [10.08, 10.41, 8.85], [8.74, 6.02, 9.03], [8.73, 8.45, 10.03], [10.08, 1.57, 10.04], [10.08, 4.29, 10.48], [8.76, 10.76, 11.19], [8.73, 6.36, 11.57], [8.73, 2.94, 12.22], [10.07, 8.51, 12.35], [10.08, 0.78, 12.89], [10.07, 5.16, 13.4], [8.73, 10.03, 14.0], [8.77, 7.37, 14.57], [10.08, 2.83, 14.52], [10.08, 0.38, 15.44], [8.75, 4.82, 15.7], [10.09, 9.2, 16.16], [8.75, 2.26, 16.74], [10.08, 6.72, 16.95], [8.72, 11.06, 17.61], [10.08, 4.2, 17.93], [8.73, 8.59, 18.4], [10.08, 1.54, 18.91], [8.74, 6.11, 19.2], [10.08, 10.45, 19.87], [8.74, 3.48, 20.09], [10.08, 7.99, 20.68], [8.74, 0.93, 21.15], [10.08, 5.37, 21.32], [10.08, 2.93, 22.28], [8.73, 9.83, 22.29], [-0.3, 13.28, 11.46]]}, "run_times": ["search for forms and paths on the learned potential PET-MAD, 22 runs (107 to 217 atoms): 2 to 731 s each on 8 vCPUs (AMD EPYC, Intel Xeon).", "search for forms and paths on the learned potential PET-MAD, 2 runs (215 to 217 atoms): 2,343 to 5,351 s each on 16 vCPUs (AMD EPYC, Intel Xeon).", "force constants on the learned potential PET-MAD, from which DFT's optimiser starts, 18 runs (215 to 217 atoms): 79 to 199 s each on 8 vCPUs (AMD EPYC, Intel Xeon).", "r²SCAN relaxations of forms, paths and saddles in the DFT code, 24 runs (215 to 217 atoms): 18 to 110 s each on one H100.", "r²SCAN single point, with a search for lower electronic states, in the DFT code, 28 runs (107 to 217 atoms): 44 to 150 s each on one H100.", "PBEsol stresses of the perfect crystal, for its lattice, in the DFT code (1 atoms): 6 s on 16 vCPUs (AMD EPYC).", "PBEsol single point, with a search for lower electronic states, in the DFT code, 16 runs (107 to 217 atoms): 22 to 54 s each on one H100.", "RPBE stresses of the perfect crystal, for its lattice, in the DFT code (1 atoms): 5 s on 16 vCPUs (AMD EPYC).", "RPBE single point, with a search for lower electronic states, in the DFT code, 16 runs (107 to 217 atoms): 24 to 62 s each on one H100.", "r²SCAN relaxations of forms, paths and saddles in the DFT code, 6 runs (107 to 109 atoms): 191 to 1,202 s each on 8 vCPUs (AMD EPYC, Intel Xeon).", "r²SCAN single point, with a search for lower electronic states, in the DFT code (108 atoms): 765 s on 16 vCPUs (Intel Xeon)."]}